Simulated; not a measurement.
{"formula": "AuIBr", "space_group": "P-1", "property": "orbital make-up of the electronic states", "method": {"name": "r²SCAN+rVV10, with Löwdin's projections of the states", "program": "our DFT code", "known_error": "In our tests on 61 crystals, our DFT code and VASP agreed within 0.05 eV on a centre and 1 point on a share nine times in ten, but another choice of orbitals often changes a share by 10 to 60% of itself, and typically moves a centre by 0.1 eV, or by 0.3 for an early metal's d and 0.7 for a metal's p."}, "notes": ["Our DFT code projects the states on free atoms' orbitals, made orthogonal by Löwdin's method, and our own script averages over energy, so counts and shares are approximate.", "A shell's centre is the mean energy of the middle 80% of its filled states, over all its element's atoms, and its marks are the means around their 10% and 90% points. Its count includes its share of the bonds, so a formally empty shell has one too.", "Energies are from the Fermi level, and states are counted down to −12 eV, or −17 for I 5p and Br 4p. A shell may have gaps between its marks, so its centre is a mean and needn't be a level. Weight in a distant band can pull a mark far out, and the centre too.", "Densities of states are of both spins, and are converged to about 5%, except beside narrow peaks and in dips. Those at the Fermi level are averaged over about 0.1 eV, so beside a steep edge they take in its tail.", "The rest of the states lies in shells that aren't named, such as most elements' outer s, or in no orbital, as between the atoms. Most metals' empty p shells aren't projected on, so their neighbours' counts and shares take in part of that weight.", "These states are calculated without spin–orbit coupling, which would split Au 5d, Br 4p and I 5p."], "caution": "The crystal's structure or ground state is in some doubt; see the notes after the results.", "structure": {"cell": {"a": 4.333, "b": 6.595, "c": 6.879, "alpha": 81.84, "beta": 84.08, "gamma": 76.37}, "sites": [["Au", "2i", 0.256, 0.0058, 0.2475], ["I", "2i", 0.2731, 0.2793, 0.9253], ["Br", "2i", 0.2209, 0.7493, 0.5635]], "relaxed_in": "r²SCAN+rVV10", "starting_structure": "a guess, made by putting other elements into another crystal's structure, and relaxing or resizing it with learned potentials"}, "values": {"filled_shells": {"Au 5d": {"electrons_per_atom": 9.5, "centre_eV": -3.91, "lower_mark_eV": -5.6, "upper_mark_eV": -2.0}, "I 5p": {"electrons_per_atom": 5.1, "centre_eV": -3.14, "lower_mark_eV": -5.8, "upper_mark_eV": -1.1}, "Br 4p": {"electrons_per_atom": 5.4, "centre_eV": -3.16, "lower_mark_eV": -5.7, "upper_mark_eV": -1.2}}, "states_at_the_fermi_level_per_eV_per_atom": 0.5, "mean_states_per_eV_per_atom_in_ranges_from_the_fermi_level": {"−1.5 to 0 eV": 0.49, "−0.3 to 0 eV": 0.6, "0 to 0.3 eV": 0.43, "0 to 1.5 eV": 0.22}, "shares_at_the_fermi_level_percent": {"I 5p": 34, "Br 4p": 32, "Au 5d": 29, "the rest": 5}, "states_at_the_fermi_level_per_eV_per_atom_of_its_element": {"Au 5d": 0.44, "I 5p": 0.51, "Br 4p": 0.48}}, "ground_state": {"method": "r²SCAN+rVV10", "program": "our DFT code", "energy_above_hull_meV_per_atom": 30, "magnetic_order": "none"}, "notes_on_the_results": {"notes": ["Within 1.5 eV of the Fermi level the density of states, per eV and atom and averaged over about 0.1 eV, is highest (1.22) at −1.20 eV. Within 1.5 eV of the Fermi level it is lowest (0.000) at the upper end of that range.", "The remaining notes are on the crystal's structure and ground state.", "In our runs, under 1% of the halogen-rich crystals that began from a measured structure were metals without moments. So the real crystal may distort, split its valences or take moments, and have a gap, though HSE06 seldom opened one in such a metal's own structure."]}, "run_times": {"this_property": ["Our DFT code, r²SCAN+rVV10 single point with density of states (6 atoms, 324 k-points, 1,760-point k-mesh for the density of states): 22 s on 16 vCPUs (AMD EPYC)."]}}